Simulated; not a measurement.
{"formula": "Bi2IrO6", "space_group": "Pc", "property": "orbital make-up of the electronic states", "method": {"name": "r²SCAN, with Löwdin's projections of the states", "program": "our DFT code", "known_error": "In our tests on 61 crystals, our DFT code and VASP agreed within 0.05 eV on a centre and 1 point on a share nine times in ten, but another choice of orbitals often changes a share by 10 to 60% of itself, and typically moves a centre by 0.1 eV, or by 0.3 for an early metal's d and 0.7 for a metal's p."}, "notes": ["Our DFT code projects the states on free atoms' orbitals, made orthogonal by Löwdin's method, and our own script averages over energy, so counts and shares are approximate.", "A shell's centre is the mean energy of the middle 80% of its filled states, over all its element's atoms, and its marks are the means around their 10% and 90% points. Its count includes its share of the bonds, so a formally empty shell has one too.", "What a shell has below the lowest energy that is counted, as in the 2s bands of N, O and F, is left out, so its count can be short.", "Energies are from the Fermi level, and states are counted down to −12 eV, or −17 for Bi 6s. A shell may have gaps between its marks, so its centre is a mean and needn't be a level. Weight in a distant band can pull a mark far out, and the centre too.", "Densities of states are of both spins, and are converged to about 5%, except beside narrow peaks and in dips. Those at the Fermi level are averaged over about 0.1 eV, so beside a steep edge they take in its tail.", "The rest of the states lies in shells that aren't named, such as most elements' outer s, or in no orbital, as between the atoms. Most metals' empty p shells aren't projected on, so their neighbours' counts and shares take in part of that weight.", "These states are calculated without spin–orbit coupling, which would split Bi 6p and Ir 5d.", "The remaining notes are on the crystal's structure and ground state.", "Without a U, r²SCAN can turn an insulating oxide or halide with moments into a metal.", "The magnetic orders were compared without spin–orbit coupling, which is strong on Ir, and can change which is lowest.", "r²SCAN can give a metal moments that are too large, or that the real one lacks, and can choose the wrong order."], "caution": "The crystal's structure or ground state is in some doubt; see the notes after the results.", "structure": {"cell": {"a": 8.784, "b": 5.273, "c": 5.274, "beta": 106.89}, "sites": [["Bi", "2a", 0, 0.2373, 0], ["Bi", "2a", 0.3156, 0.2637, 0.6533], ["Ir", "2a", 0.6539, 0.2494, 0.2641], ["O", "2a", 0.1525, 0.0076, 0.8086], ["O", "2a", 0.1591, 0.4916, 0.3128], ["O", "2a", 0.4325, 0.3274, 0.143], ["O", "2a", 0.602, 0.0487, 0.5361], ["O", "2a", 0.6998, 0.4483, 0.9862], ["O", "2a", 0.8739, 0.1716, 0.3785]], "relaxed_in": "r²SCAN", "starting_structure": "a guess, made by putting other elements into another crystal's structure, and relaxing or resizing it with learned potentials"}, "values": {"filled_shells": {"Bi 6s": {"electrons_per_atom": 1.7, "centre_eV": -8.58, "lower_mark_eV": -10.5, "upper_mark_eV": -1.5}, "Bi 6p": {"electrons_per_atom": 1.3, "centre_eV": -4.02, "lower_mark_eV": -6.3, "upper_mark_eV": -1.6}, "Ir 5d": {"electrons_per_atom": 6.1, "centre_eV": -5.04, "lower_mark_eV": -7.8, "upper_mark_eV": -0.7}, "O 2p": {"electrons_per_atom": 4.9, "centre_eV": -3.39, "lower_mark_eV": -7.1, "upper_mark_eV": -1.1}}, "states_at_the_fermi_level_per_eV_per_atom": 0.074, "mean_states_per_eV_per_atom_in_ranges_from_the_fermi_level": {"−1.5 to 0 eV": 0.5, "−0.3 to 0 eV": 0.26, "0 to 0.3 eV": 0.16, "0 to 1.5 eV": 0.22}, "shares_at_the_fermi_level_percent": {"O 2p": 55, "Ir 5d": 36, "Bi 6s": 4, "Bi 6p": 2, "the rest": 3}, "states_at_the_fermi_level_per_eV_per_atom_of_its_element": {"Bi 6s": 0.015, "Bi 6p": 0.007, "Ir 5d": 0.24, "O 2p": 0.061}}, "ground_state": {"method": "r²SCAN", "program": "our DFT code", "energy_above_hull_meV_per_atom": 16, "magnetic_order": "antiferromagnetic"}, "notes_on_the_results": {"notes": ["Within 1.5 eV of the Fermi level the density of states, per eV and atom and averaged over about 0.1 eV, is highest (0.87) at −1.40 eV. Within 1.5 eV of the Fermi level it is lowest (0.000) at the upper end of that range.", "The remaining notes are on the crystal's structure and ground state.", "Learned potentials relaxed some other structures of this formula and put them higher, and DFT didn't calculate them, so one may still be lower.", "Spin–orbit coupling takes the ground state's density of states at the Fermi level from 0.07 to 0.17 per eV per atom."]}, "run_times": {"this_property": ["Our DFT code, r²SCAN single point with density of states (18 atoms, 245 k-points, 1,352-point k-mesh for the density of states, spin-polarised): 4.9 min on 16 vCPUs (AMD EPYC)."]}}